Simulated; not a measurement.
{"subject": "Diffusion of O along the (10-12)[1-210] symmetric tilt boundary of Ti (hcp)", "series": ["Solutes and the host's own atoms diffusing along the (10-12)[1-210] symmetric tilt boundary of Ti (hcp), in which the moving element changes", "Diffusion of O along grain boundaries of Ti (hcp), in which the boundary changes", "Diffusion of O along the (10-12)[1-210] symmetric tilt boundary of metals, in which the host changes"], "method": "Plane-wave PAW r²SCAN, at a cutoff of 540 eV, with no spin–orbit coupling, zero-point energy, tunnelling or entropy. The periodic cell has 128 sites and one defect, 9.0 Å from its images. Its size is fixed, as are the atoms at its second boundary, 13.7 Å away. The perfect crystal's cell has 96 sites, and meshes that are about as dense. A learned potential proposed the defect's forms and the hops between them, some of several atoms at once, within about 4.5 Å of the boundary. An optimiser of ours then relaxed on r²SCAN's forces the forms that might be lowest, and the forms and saddles of the lowest routes, aiming at 0.03 eV/Å, on 4 k-points and with a Gaussian smearing of 0.25 eV. Those runs had no spin. Hops in which atoms pass from site to site in a ring round the cell were left out. Each relaxed hop was traced from end to end, in steps that move no atom by more than about 1 Å, so a short one may have no points but its ends and its top. No frequencies were calculated. Each energy is a single point on 24 k-points, with a search for lower electronic states, extrapolated from a smearing of 0.15 eV. There the program solves a few k-points and interpolates to the rest, and the search's trials take a coarser mesh. The other methods are such single points on r²SCAN's deciding structures, on 24 k-points, scaled to their own volume of Ti: PBEsol (510 eV, lengths × 0.9884) and RPBE (510 eV, lengths × 1.0113). Lengths, charges and moments are r²SCAN's. A route is a chain of hops that carries O on without end, at least partly along the named direction, and its migration barrier is its highest point over that defect's lowest form. Each activation energy counts from the lowest state in its own cell, so where the boundary binds the mover it can have a higher one than the crystal and still carry more. An activation energy adds the cost of forming that defect from the lowest state of O in the same cell, with the host's atoms taken from or given to the perfect crystal. O was made to travel only as an interstitial.", "known_errors": "In random cases without a gap, a second search, twice as hard and on another potential, changed the easiest direction's value by 0.03 eV on average (2% of the mean value), and by over 0.1 eV in 4 of 32, and the other direction's by 0.02 eV on average (1% of the mean value), and by over 0.1 eV in 3 of 32. In tests, mostly of metals' grain boundaries, a new search in a cell of about twice the area changed the easiest direction's value by 0.15 eV on average (8% of the mean value), and by over 0.1 eV in 7 of 12, and the other direction's by 0.13 eV on average (6% of the mean value), and by over 0.1 eV in 3 of 11. One ordered boundary or interface at 0 K isn't a real one, which is more disordered and has many routes.", "lab_check": "This sort missed its lab check, of activation energies in metals. Differences between guests in one metal were off by 0.41 eV, or 148% of their measured size. Differences between metals' self-diffusion were off by 0.50 eV, or 54% of their measured size. Most guests' measurements are of the triple product, which includes segregation, and were compared with the route's top over the guest in the perfect crystal. The median of three of our higher-energy boundaries stood for a polycrystal. Each was taken in its easiest direction, though a real polycrystal needs the harder ones too.", "clean_boundary": {"method": "r²SCAN", "crystal": "hcp", "disorientation_deg": 84.76, "energy_J_m2": 0.379, "excess_volume_A": -0.05, "work_of_separation_J_m2": 3.67, "roomiest_hole_radius_A": 2.04, "roomiest_hole_radius_in_the_bulk_A": 2.05, "repeat_in_coincidence_cells": 1, "found_by": "A search of 16,466 trials on interatomic potentials, ranked by the learned PET-MAD, varied the grains' slide, the boundary's number of atoms and its repeat, at the crystal's composition. r²SCAN relaxed the lowest candidates, and this is the lowest of those that ended soundly, or the simplest that ties with it."}, "doubts": ["Some of these results are doubtful; see the notes after them."], "in_the_perfect_crystal": [{"defect": "O on a site", "searched": {"PET-MAD": {"starts": 5, "forms": 1}, "r²SCAN": {"forms": 1}}, "forms": [{"form": "A", "O": {"neighbours_A": {"Ti": [2.03, 2.03, 2.04, 2.04, 2.04]}, "next_atom_beyond_those_A": 3.56, "Voronoi_volume_A3": 12.3, "from_the_nearest_Ti_site_A": 2.0}, "over_the_lowest_form_eV": {"r²SCAN": 0.0}}], "lowest_form_over_the_lowest_state_of_O_here_eV": {"r²SCAN": 2.37, "PBEsol": 2.24, "RPBE": 2.03}}, {"defect": "O as an interstitial", "searched": {"PET-MAD": {"starts": 23, "forms": 3, "paths": 29}, "r²SCAN": {"forms": 2, "paths": 1, "further_tops_looked_at": 1}}, "forms": [{"form": "A", "O": {"neighbours_A": {"Ti": [2.07, 2.07, 2.07, 2.07, 2.07, 2.07]}, "next_atom_beyond_those_A": 3.61, "Voronoi_volume_A3": 8.9}, "over_the_lowest_form_eV": {"r²SCAN": 0.0}}, {"form": "B", "O": {"neighbours_A": {"Ti": [1.91, 1.91, 1.91, 2.19, 2.19]}, "next_atom_beyond_those_A": 3.4, "Voronoi_volume_A3": 10.2}, "over_the_lowest_form_eV": {"r²SCAN": 1.28}}], "lowest_form_over_the_lowest_state_of_O_here_eV": {"r²SCAN": 0.0, "PBEsol": 0.0, "RPBE": 0.0}, "main_hops": [{"hop": 1, "between_forms": ["B", "A"], "atoms_that_move_A": [["O", 2.05]], "O_at_the_top": {"neighbours_A": {"Ti": [1.89, 1.89, 1.93]}, "next_atom_beyond_those_A": 2.45, "Voronoi_volume_A3": 11.1}, "top_over_its_two_ends_eV": {"r²SCAN": [0.98, 2.26]}, "top_over_the_lowest_form_eV": {"r²SCAN": 2.26}}], "lowest_route_in_any_direction": {"hops_in_a_repeat": 2, "repeat_A": 2.93, "highest_hop": 1, "migration_barrier_eV": {"r²SCAN": 2.26, "PBEsol": 2.2, "RPBE": 1.93}}}], "at_the_boundary": [{"defect": "O on a site", "searched": {"PET-MAD": {"starts": 22, "forms": 6}, "r²SCAN": {"forms": 4}}, "forms": [{"form": "A", "O": {"height_A": 1.73, "neighbours_A": {"Ti": [2.01, 2.03, 2.03, 2.06, 2.06]}, "next_atom_beyond_those_A": 3.47, "Voronoi_volume_A3": 11.6, "from_the_nearest_Ti_site_A": 1.77, "moment_muB": 0.0}, "over_the_lowest_form_eV": {"r²SCAN": 0.0}}], "lowest_form_over_the_lowest_state_of_O_here_eV": {"r²SCAN": 1.62, "PBEsol": 1.54, "RPBE": 1.4}}, {"defect": "O as an interstitial", "searched": {"PET-MAD": {"starts": 70, "forms": 21, "paths": 401}, "r²SCAN": {"forms": 10, "paths": 11, "further_tops_looked_at": 20}}, "forms": [{"form": "A", "O": {"height_A": 0.0, "neighbours_A": {"Ti": [2.05, 2.07, 2.07, 2.07, 2.07, 2.07]}, "next_atom_beyond_those_A": 3.6, "Voronoi_volume_A3": 8.8, "moment_muB": -0.0}, "over_the_lowest_form_eV": {"r²SCAN": 0.0}}, {"form": "B", "O": {"height_A": 3.41, "neighbours_A": {"Ti": [2.05, 2.06, 2.07, 2.07, 2.07, 2.07]}, "next_atom_beyond_those_A": 3.6, "Voronoi_volume_A3": 8.8, "moment_muB": -0.0}, "over_the_lowest_form_eV": {"r²SCAN": 0.02}}, {"form": "C", "O": {"height_A": 0.0, "neighbours_A": {"Ti": [2.04, 2.05, 2.06, 2.06, 2.06, 2.06]}, "next_atom_beyond_those_A": 3.61, "Voronoi_volume_A3": 8.7, "moment_muB": 0.0}, "over_the_lowest_form_eV": {"r²SCAN": 0.02}}, {"form": "D", "O": {"height_A": 1.63, "neighbours_A": {"Ti": [2.04, 2.05, 2.1, 2.1, 2.13, 2.13]}, "next_atom_beyond_those_A": 3.57, "Voronoi_volume_A3": 9.2, "moment_muB": -0.0}, "over_the_lowest_form_eV": {"r²SCAN": 0.23}}, {"form": "E", "O": {"height_A": 1.71, "neighbours_A": {"Ti": [2.05, 2.06, 2.08, 2.08, 2.09, 2.09]}, "next_atom_beyond_those_A": 3.56, "Voronoi_volume_A3": 9.0, "moment_muB": 0.0}, "over_the_lowest_form_eV": {"r²SCAN": 0.28}}, {"form": "F", "O": {"height_A": 1.65, "neighbours_A": {"Ti": [2.02, 2.03, 2.09, 2.09, 2.11, 2.11]}, "next_atom_beyond_those_A": 3.51, "Voronoi_volume_A3": 9.0, "moment_muB": 0.01}, "over_the_lowest_form_eV": {"r²SCAN": 0.57}}, {"form": "G", "O": {"height_A": 1.46, "neighbours_A": {"Ti": [1.94, 1.94, 1.95, 2.06, 2.16]}, "next_atom_beyond_those_A": 3.25, "Voronoi_volume_A3": 10.0, "moment_muB": -0.01}, "over_the_lowest_form_eV": {"r²SCAN": 1.09}}, {"form": "H", "O": {"height_A": 1.9, "neighbours_A": {"Ti": [1.93, 1.94, 1.98, 2.05, 2.17]}, "next_atom_beyond_those_A": 3.06, "Voronoi_volume_A3": 9.9, "moment_muB": 0.0}, "over_the_lowest_form_eV": {"r²SCAN": 1.25}}], "lowest_form_over_the_lowest_state_of_O_here_eV": {"r²SCAN": 0.0, "PBEsol": 0.0, "RPBE": 0.0}, "main_hops": [{"hop": 1, "between_forms": ["D", "F"], "atoms_that_move_A": [["O", 1.47]], "O_at_the_top": {"height_A": 1.64, "neighbours_A": {"Ti": [1.96, 1.98, 1.98, 2.02]}, "next_atom_beyond_those_A": 2.78, "Voronoi_volume_A3": 10.6, "moment_muB": 0.0}, "top_over_its_two_ends_eV": {"r²SCAN": [1.26, 0.92]}, "top_over_the_lowest_form_eV": {"r²SCAN": 1.49}}, {"hop": 2, "between_forms": ["G", "F"], "atoms_that_move_A": [["O", 1.33]], "O_at_the_top": {"height_A": 1.51, "neighbours_A": {"Ti": [1.94, 1.95, 1.96, 2.09]}, "next_atom_beyond_those_A": 2.8, "Voronoi_volume_A3": 11.0, "moment_muB": 0.02}, "top_over_its_two_ends_eV": {"r²SCAN": [0.56, 1.08]}, "top_over_the_lowest_form_eV": {"r²SCAN": 1.65}}, {"hop": 3, "between_forms": ["H", "E"], "atoms_that_move_A": [["O", 1.33]], "O_at_the_top": {"height_A": 1.95, "neighbours_A": {"Ti": [1.93, 1.94, 1.94, 2.16]}, "next_atom_beyond_those_A": 2.6, "Voronoi_volume_A3": 10.9, "moment_muB": 0.01}, "top_over_its_two_ends_eV": {"r²SCAN": [0.44, 1.42]}, "top_over_the_lowest_form_eV": {"r²SCAN": 1.69}}, {"hop": 4, "between_forms": ["H", "F"], "atoms_that_move_A": [["O", 2.04]], "O_at_the_top": {"height_A": 1.63, "neighbours_A": {"Ti": [1.92, 1.93, 1.93, 2.0]}, "next_atom_beyond_those_A": 3.01, "Voronoi_volume_A3": 10.8, "moment_muB": 0.0}, "top_over_its_two_ends_eV": {"r²SCAN": [0.45, 1.13]}, "top_over_the_lowest_form_eV": {"r²SCAN": 1.7}}, {"hop": 5, "between_forms": ["G", "E"], "atoms_that_move_A": [["O", 2.24]], "O_at_the_top": {"height_A": 1.78, "neighbours_A": {"Ti": [1.9, 1.91, 1.91, 2.01]}, "next_atom_beyond_those_A": 3.08, "Voronoi_volume_A3": 10.8, "moment_muB": 0.0}, "top_over_its_two_ends_eV": {"r²SCAN": [0.73, 1.54]}, "top_over_the_lowest_form_eV": {"r²SCAN": 1.81}}], "lowest_route_along_[1-210]": {"hops_in_a_repeat": 2, "repeat_A": {"[1-210]": 2.94, "[10-1-1]": 0.0}, "highest_hop": 1, "migration_barrier_eV": {"r²SCAN": 1.49, "PBEsol": 1.41, "RPBE": 1.27}}, "lowest_route_along_[10-1-1]": {"hops_in_a_repeat": 4, "repeat_A": {"[1-210]": 0.0, "[10-1-1]": 6.88}, "highest_hop": 5, "migration_barrier_eV": {"r²SCAN": 1.81, "PBEsol": 1.75, "RPBE": 1.53}}}], "result": {"in the perfect crystal": {"carried_in_r²SCAN_by": "O as an interstitial", "activation_energy_eV": {"r²SCAN": 2.26, "PBEsol": 2.2, "RPBE": 1.93}}, "along [1-210]": {"carried_in_r²SCAN_by": "O as an interstitial", "activation_energy_eV": {"r²SCAN": 1.49, "PBEsol": 1.41, "RPBE": 1.27}}, "along [10-1-1]": {"carried_in_r²SCAN_by": "O as an interstitial", "activation_energy_eV": {"r²SCAN": 1.81, "PBEsol": 1.75, "RPBE": 1.53}}, "segregation_energy_eV_negative_if_bound": {"r²SCAN": -0.1, "PBEsol": -0.08, "RPBE": -0.09}, "easiest_top_over_the_lowest_state_in_the_perfect_crystal_eV": {"r²SCAN": 1.39, "PBEsol": 1.33, "RPBE": 1.18}, "easiest_direction_less_the_perfect_crystal_eV": {"r²SCAN": -0.77, "PBEsol": -0.79, "RPBE": -0.67}, "agreement": "The methods agree on the sign. In r²SCAN, PBEsol and RPBE the activation energy is lower along the boundary. They span 0.12 eV, or 15% of the largest.", "with_the_segregation_energy_counted": {"about": "That difference plus the segregation energy is the change in the activation energy of the flux of O, while it's dilute and in equilibrium with the perfect crystal. A strongly bound one soon fills its sites, and then gains less.", "easiest_direction_less_the_perfect_crystal_eV": {"r²SCAN": -0.86, "PBEsol": -0.87, "RPBE": -0.75}, "agreement": "The methods agree on the sign. In r²SCAN, PBEsol and RPBE that flux has a lower activation energy along the boundary. They span 0.12 eV, or 14% of the largest."}, "log10_rates": {"about": "The common logarithm of (kT/h) exp(−E/kT), per second, with that activation energy as E. The prefactor is assumed, and entropies and correlation are left out, so it may be off by a few powers of ten.", "at_100_C": {"easiest direction": {"r²SCAN": -7.2, "PBEsol": -6.2, "RPBE": -4.3, "spread": 2.9}, "perfect crystal": {"r²SCAN": -17.6, "PBEsol": -16.8, "RPBE": -13.2, "spread": 4.4}}, "at_400_C": {"easiest direction": {"r²SCAN": 2.0, "PBEsol": 2.6, "RPBE": 3.6, "spread": 1.6}, "perfect crystal": {"r²SCAN": -3.8, "PBEsol": -3.3, "RPBE": -1.3, "spread": 2.5}}}}, "structures": {"of": "O as an interstitial, at the boundary, relaxed in r²SCAN", "cell_A": [[5.8714, 6.8825, 0.0], [-5.8714, 6.8825, 0.0], [0.0, 0.0, 27.309]], "boundary_at_z_A": 13.65, "symbols": "Ti Ti Ti Ti Ti Ti Ti Ti Ti Ti Ti Ti Ti Ti Ti Ti Ti Ti Ti Ti Ti Ti Ti Ti Ti Ti Ti Ti Ti Ti Ti Ti Ti Ti Ti Ti Ti Ti Ti Ti Ti Ti Ti Ti Ti Ti Ti Ti Ti Ti Ti Ti Ti Ti Ti Ti Ti Ti Ti Ti Ti Ti Ti Ti Ti Ti Ti Ti Ti Ti Ti Ti Ti Ti Ti Ti Ti Ti Ti Ti Ti Ti Ti Ti Ti Ti Ti Ti Ti Ti Ti Ti Ti Ti Ti Ti Ti Ti Ti Ti Ti Ti Ti Ti Ti Ti Ti Ti Ti Ti Ti Ti Ti Ti Ti Ti Ti Ti Ti Ti Ti Ti Ti Ti Ti Ti Ti Ti O", "lowest_form_A": [[-2.94, 11.89, 0.0], [-2.94, 7.83, 0.0], [-1.47, 9.79, 1.41], [-1.47, 9.79, 25.9], [0.0, 5.01, 0.0], [0.0, 0.95, 0.0], [1.47, 2.91, 1.41], [1.47, 2.91, 25.9], [0.0, 11.89, 0.0], [0.0, 7.83, 0.0], [1.47, 9.79, 1.41], [1.47, 9.79, 25.9], [2.94, 11.89, 0.0], [2.94, 7.83, 0.0], [4.4, 9.79, 1.41], [4.4, 9.79, 25.9], [-1.47, 13.54, 2.02], [-2.93, 11.44, 3.18], [-2.93, 8.62, 3.62], [-1.47, 13.35, 4.82], [-1.47, 10.45, 5.41], [-2.94, 8.29, 6.56], [-2.93, 12.36, 7.07], [-1.45, 10.2, 8.24], [-1.47, 7.29, 8.81], [-2.94, 12.02, 10.02], [-2.92, 9.2, 10.44], [-1.5, 7.07, 11.63], [-1.48, 10.84, 12.23], [-2.88, 8.72, 13.66], [-2.89, 12.79, 13.65], [-1.47, 10.85, 15.08], [-1.5, 7.04, 15.67], [-2.92, 9.18, 16.85], [-2.94, 12.0, 17.29], [-1.47, 7.28, 18.5], [-1.45, 10.18, 19.07], [-2.93, 12.34, 20.23], [-2.94, 8.28, 20.75], [-1.47, 10.43, 21.9], [-1.47, 13.34, 22.49], [-2.93, 8.61, 23.7], [-2.93, 11.43, 24.13], [-1.47, 13.53, 25.29], [1.47, 6.66, 2.02], [0.0, 4.55, 3.17], [0.0, 1.74, 3.62], [1.46, 6.47, 4.82], [1.47, 3.56, 5.4], [0.0, 1.41, 6.57], [-0.0, 5.47, 7.08], [1.49, 3.31, 8.22], [1.47, 0.4, 8.82], [0.0, 5.15, 10.04], [0.0, 2.34, 10.39], [1.44, 0.25, 11.63], [1.46, 3.95, 12.19], [0.0, 1.82, 13.66], [0.0, 5.93, 13.65], [1.46, 3.96, 15.11], [1.44, 0.22, 15.67], [0.0, 2.32, 16.91], [0.0, 5.13, 17.27], [1.47, 0.39, 18.49], [1.49, 3.29, 19.08], [0.0, 5.45, 20.23], [0.0, 1.4, 20.74], [1.47, 3.55, 21.91], [1.46, 6.46, 22.48], [0.0, 1.73, 23.69], [0.0, 4.55, 24.13], [1.47, 6.65, 25.29], [1.47, 13.54, 2.02], [0.0, 11.44, 3.18], [0.0, 8.62, 3.61], [1.47, 13.35, 4.82], [1.47, 10.45, 5.41], [0.0, 8.28, 6.55], [0.0, 12.36, 7.08], [1.45, 10.2, 8.24], [1.47, 7.29, 8.81], [0.0, 12.01, 10.03], [0.0, 9.17, 10.49], [1.5, 7.06, 11.63], [1.48, 10.84, 12.23], [0.0, 8.78, 13.66], [0.0, 12.77, 13.64], [1.47, 10.85, 15.08], [1.5, 7.04, 15.68], [-0.0, 9.15, 16.81], [0.0, 11.99, 17.29], [1.47, 7.28, 18.5], [1.45, 10.18, 19.07], [0.0, 12.34, 20.23], [0.0, 8.27, 20.76], [1.47, 10.43, 21.9], [1.47, 13.34, 22.49], [0.0, 8.62, 23.7], [0.0, 11.43, 24.13], [1.47, 13.53, 25.29], [4.4, 13.54, 2.02], [2.93, 11.44, 3.18], [2.93, 8.62, 3.62], [4.41, 13.35, 4.82], [4.4, 10.45, 5.4], [2.94, 8.29, 6.56], [2.93, 12.36, 7.07], [4.38, 10.2, 8.22], [4.4, 7.28, 8.82], [2.94, 12.02, 10.02], [2.92, 9.2, 10.44], [4.43, 7.13, 11.63], [4.41, 10.84, 12.19], [2.88, 8.72, 13.66], [2.89, 12.79, 13.64], [4.41, 10.84, 15.11], [4.43, 7.1, 15.67], [2.92, 9.18, 16.85], [2.94, 12.0, 17.29], [4.4, 7.27, 18.49], [4.38, 10.18, 19.08], [2.93, 12.34, 20.23], [2.94, 8.28, 20.75], [4.4, 10.43, 21.91], [4.41, 13.34, 22.48], [2.93, 8.61, 23.7], [2.93, 11.43, 24.13], [4.4, 13.54, 25.29], [0.0, 3.88, 13.65]], "top_of_the_easiest_route_A": [[-2.94, 11.89, 0.0], [-2.94, 7.83, 0.0], [-1.47, 9.79, 1.41], [-1.47, 9.79, 25.9], [0.0, 5.01, 0.0], [0.0, 0.95, 0.0], [1.47, 2.91, 1.41], [1.47, 2.91, 25.9], [0.0, 11.89, 0.0], [0.0, 7.83, 0.0], [1.47, 9.79, 1.41], [1.47, 9.79, 25.9], [2.94, 11.89, 0.0], [2.94, 7.83, 0.0], [4.4, 9.79, 1.41], [4.4, 9.79, 25.9], [-1.47, 13.56, 2.02], [-2.94, 11.46, 3.17], [-2.94, 8.65, 3.62], [-1.48, 13.39, 4.82], [-1.47, 10.48, 5.39], [-2.94, 8.34, 6.57], [-2.95, 12.4, 7.07], [-1.44, 10.27, 8.19], [-1.44, 7.32, 8.8], [-2.92, 12.03, 10.1], [-2.8, 9.22, 10.31], [-1.47, 7.18, 11.66], [-1.47, 10.72, 12.29], [-2.83, 8.72, 13.87], [-2.96, 12.72, 13.59], [-1.42, 10.82, 15.12], [-1.44, 6.98, 15.69], [-2.93, 9.1, 16.86], [-2.93, 11.94, 17.33], [-1.45, 7.22, 18.51], [-1.45, 10.11, 19.08], [-2.93, 12.28, 20.24], [-2.93, 8.22, 20.76], [-1.46, 10.39, 21.91], [-1.46, 13.3, 22.49], [-2.93, 8.58, 23.7], [-2.93, 11.41, 24.13], [-1.47, 13.51, 25.3], [1.47, 6.68, 2.02], [0.0, 4.57, 3.16], [-0.0, 1.77, 3.62], [1.46, 6.49, 4.82], [1.46, 3.6, 5.41], [-0.02, 1.46, 6.6], [0.0, 5.51, 7.06], [1.49, 3.37, 8.24], [1.46, 0.43, 8.82], [-0.0, 5.18, 10.1], [-0.12, 2.39, 10.24], [1.49, 0.29, 11.66], [1.5, 3.85, 12.2], [-0.0, 1.84, 13.89], [0.03, 5.84, 13.58], [1.49, 3.93, 15.07], [1.47, 0.1, 15.7], [0.01, 2.23, 16.86], [0.02, 5.06, 17.32], [1.48, 0.33, 18.51], [1.48, 3.23, 19.09], [0.01, 5.4, 20.24], [0.01, 1.34, 20.76], [1.47, 3.5, 21.92], [1.47, 6.42, 22.49], [0.0, 1.7, 23.7], [0.0, 4.53, 24.13], [1.47, 6.63, 25.3], [1.47, 13.57, 2.02], [0.0, 11.46, 3.17], [0.0, 8.65, 3.61], [1.46, 13.39, 4.82], [1.46, 10.49, 5.41], [-0.0, 8.32, 6.54], [-0.0, 12.42, 7.07], [1.45, 10.27, 8.23], [1.46, 7.3, 8.8], [-0.01, 12.05, 10.1], [-0.02, 9.22, 10.39], [1.49, 7.16, 11.62], [1.48, 10.77, 12.24], [0.04, 8.68, 13.73], [0.03, 12.74, 13.6], [1.49, 10.8, 15.08], [1.47, 6.97, 15.69], [0.01, 9.1, 16.82], [0.02, 11.93, 17.33], [1.48, 7.22, 18.51], [1.48, 10.11, 19.07], [0.01, 12.28, 20.24], [0.01, 8.23, 20.76], [1.48, 10.39, 21.91], [1.48, 13.31, 22.49], [0.0, 8.58, 23.71], [0.0, 11.41, 24.12], [1.47, 13.51, 25.3], [4.4, 13.56, 2.02], [2.92, 11.46, 3.17], [2.92, 8.65, 3.61], [4.4, 13.39, 4.82], [4.39, 10.48, 5.37], [2.93, 8.32, 6.55], [2.92, 12.42, 7.06], [4.33, 10.27, 8.16], [4.36, 7.31, 8.83], [2.93, 12.07, 10.06], [2.93, 9.24, 10.38], [4.37, 7.15, 11.67], [4.32, 10.84, 12.2], [2.95, 8.68, 13.72], [2.92, 12.77, 13.61], [4.4, 10.82, 15.07], [4.41, 6.97, 15.69], [2.96, 9.1, 16.82], [2.96, 11.94, 17.32], [4.41, 7.22, 18.5], [4.41, 10.11, 19.08], [2.94, 12.28, 20.24], [2.95, 8.23, 20.76], [4.41, 10.39, 21.91], [4.41, 13.31, 22.49], [2.94, 8.58, 23.71], [2.94, 11.41, 24.13], [4.4, 13.51, 25.3], [0.62, 2.04, 12.02]]}, "notes_on_the_results": {"doubts": ["For O on a site, at the boundary: in r²SCAN, the cell without the defect is magnetic, which may be an artefact.", "For O as an interstitial, at the boundary: in r²SCAN, the cell without the defect is magnetic, which may be an artefact.", "For O as an interstitial, at the boundary: the final single point at its highest point along [1-210] is magnetic, which lowers it by 0.06 eV in r²SCAN, and it wasn't relaxed in that state.", "For O as an interstitial, at the boundary: the final single point at its highest point along [10-1-1] is magnetic, which lowers it by 0.06 eV in r²SCAN, and it wasn't relaxed in that state."]}, "run_times": ["search for forms and paths on the learned potential PET-MAD, 19 runs (96 to 129 atoms): 1 to 1,955 s each on 8 vCPUs (AMD EPYC, AMD EPYC 9755, Intel Xeon).", "search for forms and paths on the learned potential PET-MAD, 2 runs (128 to 129 atoms): 24 to 2,021 s each on 16 vCPUs (AMD EPYC 9755, Intel Xeon).", "force constants on the learned potential PET-MAD, from which DFT's optimiser starts, 14 runs (128 to 129 atoms): 36 to 99 s each on 8 vCPUs (AMD EPYC, AMD EPYC 9755, Intel Xeon).", "r²SCAN relaxations of forms, paths and saddles in the DFT code, 16 runs (128 to 129 atoms): 12 to 269 s each on one H100.", "r²SCAN single point, with a search for lower electronic states, in the DFT code, 17 runs (96 to 129 atoms): 49 to 483 s each on one H100.", "PBEsol stresses of the perfect crystal, for its lattice, in the DFT code (2 atoms): 13 s on 16 vCPUs (AMD EPYC).", "PBEsol single point, with a search for lower electronic states, in the DFT code, 6 runs (128 to 129 atoms): 33 to 44 s each on one H100.", "RPBE stresses of the perfect crystal, for its lattice, in the DFT code (2 atoms): 15 s on 16 vCPUs (AMD EPYC).", "RPBE single point, with a search for lower electronic states, in the DFT code, 6 runs (128 to 129 atoms): 32 to 42 s each on one H100.", "r²SCAN relaxations of forms, paths and saddles in the DFT code, 4 runs (96 to 97 atoms): 326 to 792 s each on 8 vCPUs (AMD EPYC, AMD EPYC 9755).", "PBEsol single point, with a search for lower electronic states, in the DFT code, 4 runs (96 to 97 atoms): 466 to 840 s each on 8 vCPUs (AMD EPYC, AMD EPYC 9755, Intel Xeon).", "RPBE single point, with a search for lower electronic states, in the DFT code, 4 runs (96 to 97 atoms): 523 to 822 s each on 8 vCPUs (AMD EPYC, AMD EPYC 9755).", "r²SCAN single point, with a search for lower electronic states, in the DFT code, 3 runs (97 atoms): 507 to 1,637 s each on 16 vCPUs (AMD EPYC, Intel Xeon 6975P-C)."]}